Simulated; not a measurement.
{"film": "amorphous Ga–Zn oxide (Ga:Zn = 2:1)", "defect": "an added N₂ molecule", "series": "N₂ molecules in amorphous Ga–Zn oxide (Ga:Zn = 2:1), from site to site", "method": "Plane-wave PAW DFT in our DFT code, at the one k-point (¼, ¼, ¼) and at the film's own fixed lattice. r²SCAN found the structures, with the middle of a smooth cutoff at 330 eV in the searches and then at 540 eV. HSE06, DD-PBE0 and HISS are single points at those structures, at 510 eV. DD-PBE0 has 1/ε∞ = 0.313 of exact exchange, by the film's calculated ε∞, and HISS is a double range-separated hybrid. An even number of electrons was relaxed without spin, and then tested for a lower magnetic state in r²SCAN, but not in the hybrids. \"HSE06, relaxed\" is no single point, but has each structure converged again in HSE06. At each charge DFT relaxed starting structures about the site. Where a first round of those gave a form of the wanted sort, with an even number of electrons, a learned potential proposed more. The lowest form of that sort was taken, which needn't be the lowest in the cell. Where hops were searched, it then settled, step by step, into any lower minimum that it reaches with its charge kept, either over less than 0.2 eV or, if that minimum is no hop away, by a way no higher than its lowest hop. The film wasn't annealed about it. Only whole, neutral N₂ was searched. The first starts lay within about 3.5 Å of the chosen O, and were followed wherever they relaxed to. No dispersion correction was added, which would lower a molecule's energy in the film. Its turning and rattling are treated as harmonic vibrations, which is crude in a wide void. A hop moves the defect by over 1.5 Å, or changes which anions are bonded to each other. It keeps its charge all the way, and in r²SCAN has a barrier back of at least 0.15 eV. Ways on which the charge leaves for a band weren't aimed at, and don't count. A hop may only cross the void that it's in, and leaving that can take several times as much, so the lowest doesn't show how mobile it is. It starts beside its cell's widest void, so the barriers to leaving that are probably higher than those between narrower places. A hop's barrier is r²SCAN's highest saddle over the start, with no zero-point energy or correction for images. Where it has several, those within 0.1 eV of that one were tested too, and some lower ones, as where its prefactor is large. Its rate adds the waiting time over any of them that lengthens the wait by a quarter or more in some method. An untested one may still be the slowest. A rate is along that one way, and counts no time in any minimum but the start. A hop's end may fall further. A single hop may be undone, so these aren't the activation energies of diffusion. Climbing-image nudged elastic bands (NEBs) ran towards the likeliest neighbouring minima. A saddle was sought at each hump, and any that converged was relaxed down both sides, until saddles, or NEBs with no hump, joined the two ends, or a few rounds had run. The lowest hops found are given, with each sort of end in turn. Rates are from harmonic transition-state theory with quantum modes and no thermal expansion, times Skodje and Truhlar's tunnelling factor for a parabolic barrier. A prefactor is one saddle's rate divided by exp(−barrier/kT), so it includes the zero-point energy, which the barrier leaves out. Every method's rate has r²SCAN's prefactor, in which any other mode within 15 cm⁻¹ of zero counts as 15. The modes are the whole cell's, at the lower cutoff. Structures and charges are r²SCAN's. A way that was still unjoined after a few rounds of NEBs was dropped, unless those put it under every joined hop, in which case more were run. In, Ga and Zn count as bonded to O, F or N within 2.65, 2.35 and 2.5 Å, and to Cl within 0.35 more. Two anions are bonded within 2.1 Å, or 2.3 with Cl. A metal's count of O leaves out an added O₂. Its bond to O is broken or made if it passes that length by 0.15 Å on both sides.", "film's_making": "The film is modelled by 8 cubic, periodic and stoichiometric cells of 168 atoms, with no surface and no hydrogen of their own. A learned potential cooled each from a melt, at 10 K/ps from 1,900 to 700 K, at no pressure. r²SCAN relaxed the cells to zero pressure, though a cube keeps a shear stress of about 1 GPa, and aged them: it put a vacancy (neutral, and +2) or a proton at each O, or a hydride beside each metal atom, relaxed, undid that and relaxed again, and kept any form that was over 0.04 eV lower with no O–O or metal–metal bond. A wider search can still find lower ones. A sputtered or ALD film isn't made so, and its structure may differ.", "known_errors": "At 14 sites of seven such defects in two compositions, r²SCAN's search was repeated with about twice the starts and paths. Two, of F and Cl in an O's place, found lower starts and hadn't ended. Of the others' 14 lowest barriers, eight stayed within 0.05 eV, and six fell, by 3 to 23%, so a lower hop is often missed. Converged again in cells four times as large, in r²SCAN at the lower cutoff, 13 barriers moved by 0.06 eV (root mean square; 4% of their mean), and one of them by about 20%. Another, which moves 26 atoms, didn't converge there. At the same structures, 94 r²SCAN barriers, none of them O₂'s, differed in VASP by 0.05 eV (root mean square; 4% of their mean), and the oxide ion's by 9%. Against the RPA at the same structures, 131 barriers of F, Cl, N₂ and the oxide ion differed by 8% in r²SCAN, 4% in HSE06, 5% in DD-PBE0 and 14% in HISS (root mean squares, over their mean of 1.3 eV). These defects' prefactors weren't tested, and nor was the harmonic approximation.", "lab_check": "We know of no measured barrier or rate that is surely this defect's, so these values are unchecked.", "cell": {"atoms": "Ga48 Zn24 O96", "side_Å": 12.84, "film's_density_g/cm³": 5.08}, "site": "cell 6, site 140, an O that was chosen beside its cell's widest void", "charges": [{"charge": "0", "start": {"it_is": "an N₂ molecule", "bonds": ["N–N at 1.094 Å"], "its_anions": [{"atom": "N", "its_metals_(and_how_many_O_each_has)": "none", "Bader_charge_e": 0.0}, {"atom": "N", "its_metals_(and_how_many_O_each_has)": "Zn at 2.34 Å (3 O)", "Bader_charge_e": -0.08}]}, "search": "12 relaxations at neighbouring places, 12 NEBs and 6 saddles, some of which may be the same", "hops": [{"hop": "N₂ moves to another place", "its_move_Å": 3.85, "saddles_on_the_way": 1, "film's_change": {"furthest_move": "N by 3.90 Å", "move_over_0.5_Å": "2 N"}, "saddle": {"its_unstable_mode_moves_most": "N", "bonds": ["N–N at 1.097 Å"], "its_anions": [{"atom": "N", "its_metals_(and_how_many_O_each_has)": "Zn at 2.47 Å (3 O)", "Bader_charge_e": -0.08}, {"atom": "N", "its_metals_(and_how_many_O_each_has)": "none", "Bader_charge_e": 0.0}], "atoms_within_3.5_Å_of_the_moving_N_xyz": "N 0.00 0.00 0.00; N -0.90 -0.62 -0.14; O -1.34 1.95 0.51; O 0.82 -1.71 -1.89; O 0.31 -2.36 1.43; Zn 0.23 -2.79 -0.46; O 0.40 0.21 2.83; O -0.50 1.18 -2.62; Ga -0.18 -0.59 -2.92; Zn -1.87 1.89 -1.41; Ga -0.60 -1.32 2.65; Ga 0.16 2.90 0.87; Zn 2.62 -1.41 -1.31; Ga -2.43 1.21 1.81; O 2.77 0.50 -1.67; O 1.68 2.39 1.72; O -2.29 -0.56 2.46", "imaginary_wavenumber_cm⁻¹": 83}, "end": {"it_is": "an N₂ molecule", "bonds": ["N–N at 1.096 Å"], "its_anions": [{"atom": "N", "its_metals_(and_how_many_O_each_has)": "none", "Bader_charge_e": -0.01}, {"atom": "N", "its_metals_(and_how_many_O_each_has)": "none", "Bader_charge_e": -0.09}]}, "end_over_the_start_eV": {"r²SCAN": 0.57, "HSE06": 0.59, "DD-PBE0": 0.56, "HISS": 0.52, "HSE06, relaxed": 0.59}, "barrier_eV": {"r²SCAN": 0.91, "HSE06": 0.93, "DD-PBE0": 0.93, "HISS": 0.94, "HSE06, relaxed": 0.93}, "barrier's_range_across_methods": {"eV": 0.02, "percent_of_their_mean": 3}, "zero-point_change_eV": 0.0, "rates": {"100 °C": {"prefactor_THz": 2.2, "log10_of_the_rate_per_second": {"r²SCAN": 0.0, "HSE06": -0.3, "DD-PBE0": -0.2, "HISS": -0.3, "HSE06, relaxed": -0.3}, "range_in_decades": 0.3}, "250 °C": {"prefactor_THz": 2.2, "log10_of_the_rate_per_second": {"r²SCAN": 3.5, "HSE06": 3.3, "DD-PBE0": 3.4, "HISS": 3.3, "HSE06, relaxed": 3.3}, "range_in_decades": 0.2}, "400 °C": {"prefactor_THz": 2.2, "log10_of_the_rate_per_second": {"r²SCAN": 5.5, "HSE06": 5.3, "DD-PBE0": 5.4, "HISS": 5.3, "HSE06, relaxed": 5.3}, "range_in_decades": 0.2}}}], "barriers_of_the_other_hops_that_were_found,_in_r²SCAN_at_the_lower_cutoff_eV": [1.78, 2.16, 2.54, 3.31, 3.97]}], "note_on_the_runs": "A run of rough relaxations has up to four, with the time of all and the steps of the longest.", "run_times": ["rough r²SCAN relaxations of a search, in our DFT code, 3 runs (170 atoms): 628 to 710 s each on 4 vCPUs (AMD EPYC, AMD EPYC 9755).", "rough r²SCAN bands, with their saddles and descents, in our DFT code, 12 runs (170 atoms): 262 to 3,493 s each on 4 vCPUs (AMD EPYC, AMD EPYC 9755, Intel Xeon).", "r²SCAN saddle search and single point, in our DFT code (170 atoms): 817 s on 8 vCPUs (Intel Xeon).", "single points in HSE06, DD-PBE0, HISS, with the search for lower states, in our DFT code, 2 runs (170 atoms): 38 s each on one H100.", "HSE06 saddle search and single point, in our DFT code (170 atoms): 29 s on one H100.", "r²SCAN relaxation and single point, in our DFT code (170 atoms): 173 s on 8 vCPUs (AMD EPYC).", "HSE06 relaxation and single point, in our DFT code (170 atoms): 22 s on one H100.", "the whole cell's rough r²SCAN force constants, by finite differences, in our DFT code, 2 runs (170 atoms): 199 to 213 s each on one H100."]}